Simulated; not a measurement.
{"reaction": "Ta(CH3)3Cl2 + Br → Ta(CH2)(CH3)2Cl2 + HBr", "what": "Abstraction in the gas: Br takes H from C.", "about": "One reaction of two uncharged molecules in the gas. The first is a precursor for atomic layer or chemical vapour deposition, a fragment of one or the product of its earlier exchanges, and the other a co-reactant, etchant, by-product or radical that it may meet. Such reactions run where doses overlap, and are only analogues of those on a surface. The reaction was listed by rule, so the same pair may react faster in another way, and its molecules may never have been made. Each is taken as a monomer, though some, such as BH3 and many of Al's, dimerise. Formulas show which atoms are joined, and no multiple bonds.", "method": {"program": "PySCF 2.15.1, in Gaussian basis sets with density fitting. Elements beyond Kr have scalar-relativistic core potentials, and lighter ones no relativity.", "search": "The learned potential OrbMol-v2 searched each molecule's shapes, conformers and spins. It sought the path from random guesses with the bonds half made, and by drawing the free molecules together, and followed each saddle down on both sides. Isomers of one complex are taken to interconvert freely.", "structures": "The lowest few forms of each molecule and the lowest path's saddles were relaxed in ωB97X-D3(BJ), in def2-TZVP with def2-SVP on C and H. So were that path's intermediates, and the reactants' complex and the deepest one where the potential binds them by over 34 kJ/mol, in one whole spin. That functional also gave the harmonic vibrations (by finite differences), the dipoles, the Mayer bond orders and the Hirshfeld charges, whose free atoms are spherical, spin-restricted Hartree–Fock ones.", "energies": "Single points on those structures in def2-TZVPD, with no counterpoise correction. ωB97M-V is the main method, and each molecule has the spin that is lowest in it. Open shells are unrestricted, and so is a singlet saddle, pair's complex or molecule with a partly filled d shell, where ωB97X-D3(BJ) finds that lower. Those states were tested for stability only in that functional, from which the others start. The d⁰ molecules of Cr, Ru and Os were tested too, unless a doubt says otherwise, but are taken as open shells only where all four functionals prefer that by 8 kJ/mol or more, since exact exchange favours it. Other singlet molecules are restricted and untested. r²SCAN has no exact exchange, and usually puts barriers too low. Spin–orbit coupling is left out, but for the levels of free O, OH and halogen atoms, which are from separate first-order PBE0 runs in our DFT code.", "CCSD(T)": "On restricted Hartree–Fock orbitals with a frozen core, in def2-TZVPP, plus MP2's change on going to def2-QZVPP. It isn't extrapolated to a complete basis. Transition metals' outer s and p shells, and the d shells of Ga to Br and In to I, are correlated in these valence bases with no counterpoise correction, which overbinds their saddles and complexes (by up to 26 kJ/mol, or 39%, in a few tests in MP2).", "thermal_terms": "Ideal gases at 1 bar, of rigid rotors with unscaled harmonic vibrations, each in one conformer. The entropy of modes under about 100 cm⁻¹ is damped by Grimme's formula. All the methods share these terms.", "rates": "Transition-state theory from the free reactants over each saddle, with Eckart's tunnelling. That is in series with their meeting, as hard spheres 5 Å across, and with the products' parting, by detailed balance with such a meeting (or for a single product, with its falling apart at kT/h). They're forward rates, in the limit of high pressure, with any complex in a steady state. An error of 10 kJ/mol changes one eightfold at 300 °C. The shared entropies' error can be tenfold too, and isn't in the spread."}, "known_errors": ["Against measurements on small molecules, ωB97M-V missed three of our five marks. Its reaction enthalpies are off by 7 kJ/mol on average (8%) in 27 cases with no transition metal, which passed, and by 20 (24%) in 14 with one, which missed. Its 16 rates of abstraction are off threefold on average, which passed. Its 12 other rates are off twentyfold, and their changes between like cases by 106%, which missed. The worst are its only two of transition metals: Ti(NMe2)4 with NH3 is ten million times too slow, for no known reason, and Fe(CO)4 with H2, which changes spin, 20,000 times too fast. Its 20 activation energies are off by 7 kJ/mol (42%), which missed. In that order CCSD(T), which lacks that Ti case, is off by 6%, 16%, elevenfold, eightfold and 21%. Four more cases have no calculated rate. Nearly all the rates are of silanes and germanes, and none is of Mo, W, Ru, Rh or Ir, nor of an exchange between centres, a silylation, an addition to an oxo or a transfer of O.", "In 47 random cases with a rate, most of them small, a separate search from other random starts gave one over ten times higher in 1 (2%), by 300,000 times, and over ten times lower in 2.", "DFT refines only the potential's lowest saddle for a stage, unless that fails. "], "molecules": {"Ta(CH3)3Cl2": {"spin": "singlet", "reacting_bonds": ["C–H 1.10 Å, order 0.93"], "charges_e": ["Ta +0.68", "C -0.27"], "dipole_D": 0.05, "symmetry_number": 6}, "Br": {"spin": "doublet", "dipole_D": 0.0, "symmetry_number": 1}, "Ta(CH2)(CH3)2Cl2": {"search": "This form is from a further search, which made its ligands change places. It's 20 kJ/mol under the first search's in ωB97M-V, from which the path was sought.", "spin": "doublet", "charges_e": ["Ta +0.65"], "dipole_D": 0.53, "symmetry_number": 2}, "HBr": {"spin": "singlet", "reacting_bonds": ["Br–H 1.42 Å, order 0.99"], "charges_e": ["Br -0.10"], "dipole_D": 0.95, "symmetry_number": 1}}, "reaction_enthalpy_at_298_K_kJ_mol": {"ωB97M-V": 48.7, "PW6B95-D3(BJ)": 39.7, "PBE0-D3(BJ)": 34.9, "r²SCAN-D4": 22.2, "CCSD(T)": 42.2, "range": "26.5 kJ/mol, 71% of their mean size", "signs": "agree"}, "of_which_zero_point_kJ_mol": -18.4, "reaction_entropy_at_298_K_J_mol_K": 40.3, "ωB97M-V_reaction_free_energy_at_1_bar_kJ_mol": {"100 °C": 33.5, "200 °C": 29.2, "300 °C": 24.8, "400 °C": 20.3}, "paths": [{"whole_spin": "doublet", "tries": 208, "path": "The lowest found. A lower one may exist.", "stages": [{"saddle_between": "the reactants' complex and the products' complex, by descents in DFT", "imaginary_mode_cm-1": "40i", "enthalpy_over_the_free_reactants_at_298_K_kJ_mol": {"ωB97M-V": 41.9, "PW6B95-D3(BJ)": 31.0, "PBE0-D3(BJ)": 22.6, "r²SCAN-D4": 10.1, "range": "31.8 kJ/mol, 120% of their mean size", "signs": "agree"}, "of_which_zero_point_kJ_mol": -14.0, "entropy_at_298_K_J_mol_K": -103.9, "parting": ["C–H 1.86 Å, order 0.14"], "forming": ["Br–H 1.46 Å, order 0.85"], "charge_on_the_first_reactants_atoms_e": 0.11, "spin_on_them": 0.87, "structure_Å": "Ta 0.00 0.00 0.00; C 2.08 0.46 -0.06; H 2.22 1.26 0.70; H 2.40 0.84 -1.04; H 2.71 -0.39 0.23; C -1.24 1.34 1.12; H -1.54 2.22 0.54; H -2.14 0.78 1.43; H -0.71 1.65 2.03; C -0.86 -1.75 -0.88; H 0.66 -2.03 -1.91; H -0.82 -2.74 -0.41; H -1.56 -1.70 -1.73; Cl -0.43 1.12 -1.98; Cl 0.34 -1.26 1.92; Br 1.92 -2.21 -2.62"}], "lowest_complexes_found": [{"what": "the reactants' complex", "enthalpy_over_the_free_reactants_at_298_K_kJ_mol": {"ωB97M-V": 5.5, "PW6B95-D3(BJ)": -11.7, "PBE0-D3(BJ)": -9.4, "r²SCAN-D4": -14.6, "range": "20.1 kJ/mol, 195% of their mean size", "signs": "differ"}, "entropy_at_298_K_J_mol_K": -123.2, "parting": ["C–H 1.10 Å, order 0.93"], "forming": ["Br–H 2.94 Å, order 0.00"], "other_bonds_between_the_two": ["Ta–Br 2.88 Å, order 0.37", "Cl–Br 2.68 Å, order 0.41"], "charge_on_the_first_reactants_atoms_e": 0.0, "spin_on_them": 0.35}]}], "rates": {"°C": [100, 200, 300, 400], "log10_rate_constant_cm3_per_molecule_and_s": {"ωB97M-V": [-17.7, -16.3, -15.3, -14.6], "PW6B95-D3(BJ)": [-16.2, -15.1, -14.3, -13.8], "PBE0-D3(BJ)": [-15.0, -14.2, -13.6, -13.1], "r²SCAN-D4": [-13.3, -12.8, -12.4, -12.2], "range": [4.4, 3.5, 2.9, 2.4]}, "ωB97M-V_log10_chance_per_collision": [-8.2, -6.8, -5.9, -5.2], "ωB97M-V_limited_at_300_°C_by": "a saddle", "ωB97M-V_tunnelling_factor_at_the_highest_saddle": [1.0, 1.0, 1.0, 1.0]}, "run_times": ["search over shapes, conformers and spins, with the learned potential OrbMol-v2, 3 runs (2 to 15 atoms): 14 to 43 s each on 4 vCPUs (AMD EPYC).", "ωB97X-D3(BJ) relaxations and vibrations, and single points in four functionals, in PySCF, 2 runs (14 to 15 atoms): 556 to 1,160 s each on 8 vCPUs (AMD EPYC, Intel Xeon).", "ωB97X-D3(BJ) relaxations and vibrations, and single points in four functionals, in PySCF, 2 runs (1 to 2 atoms): 7 to 10 s each on 4 vCPUs (AMD EPYC).", "search for a reaction's path, with the learned potential OrbMol-v2, 2 runs (16 atoms): 420 to 422 s each on 16 vCPUs (AMD EPYC).", "ωB97X-D3(BJ) saddle search and vibrations, and single points in four functionals, in PySCF (16 atoms): 6,729 s on 8 vCPUs (AMD EPYC).", "ωB97X-D3(BJ) relaxation of a complex, its vibrations, and single points in four functionals, in PySCF (16 atoms): 3,267 s on 8 vCPUs (AMD EPYC).", "CCSD(T) in a triple-zeta basis, and MP2 in that and a quadruple-zeta one, in PySCF (15 atoms): 2,307 s on 16 vCPUs (AMD EPYC).", "CCSD(T) in a triple-zeta basis, and MP2 in that and a quadruple-zeta one, in PySCF, 2 runs (1 to 2 atoms): 5 to 6 s each on 4 vCPUs (AMD EPYC).", "search for forms with the ligands in other places, with the learned potential OrbMol-v2 (14 atoms): 40 s on 4 vCPUs (AMD EPYC).", "ωB97X-D3(BJ) relaxations and vibrations, and single points in four functionals, in PySCF (14 atoms): 742 s on 16 vCPUs (AMD EPYC).", "CCSD(T) in a triple-zeta basis, and MP2 in that and a quadruple-zeta one, in PySCF (14 atoms): 9,853 s on 32 vCPUs (Intel Xeon)."]}